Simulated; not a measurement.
{"formula": "Cs2FeVS4", "space_group": "Fddd", "property": "altermagnetism and spin splitting", "method": {"name": "r²SCAN+rVV10", "program": "dft", "known_error": "Its classing of a given order agreed with a second analysis for all 137 antiferromagnets in our tests, so it is as sure as the calculated order and structure."}, "notes": ["These values belong to the calculated collinear order, which may well not be the real one, and another order would have others.", "The remaining notes are on the crystal's structure and ground state.", "r²SCAN's large moments can open a gap in a chalcogenide or pnictide of Fe, Co or Ni that is really a metal, as FeSe is, though a real gap may also be over twice as wide.", "r²SCAN+rVV10 can choose the wrong magnetic order, or give one to a crystal that really has none."], "caution": "The crystal's structure or ground state is in some doubt; see the notes after the results.", "structure": {"origin_choice": 2, "cell": {"a": 5.495, "b": 13.806, "c": 24.475}, "sites": [["Cs", "16g", 0.125, 0.125, 0.4488], ["Fe", "8a", 0.125, 0.125, 0.125], ["V", "8b", 0.125, 0.125, 0.625], ["S", "32h", 0.1156, 0.2842, 0.9255]], "relaxed_in": "r²SCAN+rVV10", "starting_structure": "a guess, made by putting other elements into another crystal's structure, and relaxing or resizing it with learned potentials"}, "values": {"is_altermagnet": false, "largest_spin_moment_within_a_sphere_μB": 3.02}, "ground_state": {"method": "r²SCAN+rVV10", "program": "dft", "energy_above_hull_meV_per_atom": 0, "magnetic_order": "antiferromagnetic", "kind_of_order_is_decided_in_this_method": false}, "notes_on_the_results": {"notes": ["In the calculated order, spins are opposed in all of the Fe–V pairs at 2.75 Å. The real crystal's pattern can be another.", "It isn't an altermagnet, since a translation takes one spin's atoms to the other's, which makes the two spins' bands the same at every k-point. None of the orders that were searched is one.", "The remaining notes are on the crystal's structure and ground state.", "The magnetic order is undecided, since the lowest states are too close to rank with confidence."]}}